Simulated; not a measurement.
{"property": "local vibrational modes of a defect", "host": "4H-SiC", "formula": "SiC", "defect": "B on a site of Si paired with Cl on a site of C", "symbol": "B_Si–Cl_C", "charge": "-1", "space_group_of_the_host": "P6_3mc", "series": ["Local modes of B on a site of Si paired with another defect, in 4H-SiC", "Local modes of B_Si–Cl_C in 4H-SiC, by charge", "Local modes of B_Si–Cl_C(-1) across hosts"], "method": "Every value is calculated by DFT, and not measured, in the plane-wave PAW program VASP 6.6.1, and is in the meta-GGA r²SCAN unless it's under another method's name. The cell has 96 sites, on the lattice of r²SCAN in our DFT code, with one mean-value k-point, a cutoff of 500 eV and the PAW files B_GW, C_GW_new, Cl_GW and Si. Its charge has a uniform background, and its forces no correction for that. Each run began with a rough one in PBEsol, from neutral atoms, whose mismatch in charge can set off a BRMIX warning there. The form and spin that it starts from were the lowest at this charge in HSE06, in a search of many sites, shapes and spins in our DFT code, on an earlier build, in which this charge is stable for some Fermi levels. That leaves out states whose carrier spreads into the host's bands. Such a search misses a lower form in about 4% of cases. r²SCAN relaxed that start, and moved the light atom (B#1) by ±0.02 Å along three axes. The other force constants began as the perfect supercell's in r²SCAN, with guessed springs for new bonds. Those that a local mode needs were then calculated, by further moves along it, until at least 95% of it lay along calculated moves. That analysis is by our own code. To compare methods, the screened hybrid HSE06 and the GGAs PBEsol and RPBE were each set to relax the defect in that cell, and to move one light atom there along its stiffest axis. All keep that one lattice. Each method's own would change its values. There is no dispersion term, spin–orbit coupling, temperature or zero-point expansion of the lattice.", "lab_check": "For modes of heavier atoms, r²SCAN passed a check against 45 measured lines in semiconductors, with none in an oxide. It found no mode for one. Its harmonic values of the rest were 2.0% off on average and 9% at worst, and its changes between defects in one host were 8% off, with the right sign in 269 of the 270 that were over 3%. HSE06 was about 2% off, and PBEsol and RPBE 3 to 4% too low. Over both H and heavier atoms, 45 isotope shifts were 4.6% off. Most of the measured lines were read in abstracts, reviews and tables, and no mode in a gap of the host's bands was among them.", "known_error": "In 95 defects in oxides, nitrides and other crystals with wide gaps, a cell of about twice this size changed local modes by 0.5% on average and 2.6% at most, but for one that relaxed otherwise. A 2×2×2 k-mesh changed those of about 120 defects by 0.2% on average and 3% at most. Harder PAW files at 950 eV changed 115 defects' modes by 0.5% on average and 7% at most. Moving every atom changed three defects' by at most 0.2%. A mode near a band's edge can count as local in one cell and not in another, and one can be missed if it's weakly localised, above all in a gap, or if it lies mostly on a displaced neighbour. Under 1,000 cm⁻¹ HSE06's values, which come from its forces, are now and then rough. ", "definitions": "A local mode here lies outside the perfect crystal's phonon bands (over 1% above their top, or in a gap and 2.5% clear of them), and has at least 30% of its kinetic energy on the light atoms and their neighbours. The defect's other atoms may have modes of their own, which are given apart, and only where they were calculated and lie over 2% above the bands. The point group is that of the atoms within about 3 Å of the defect, to 0.05 Å. Modes that it makes degenerate are given as one, at their mean, since the cell's shape and its k-points can split them, and can lower the point group too. Wavenumbers are harmonic unless they're called anharmonic, and are for each element's commonest isotope. Whether a mode shows in infrared absorption or Raman scattering isn't calculated. A light atom's force constants and own wavenumbers are with every other atom held, along its three principal axes, and aren't lines of a spectrum. Its quartiles are those of the wavenumbers among which its kinetic energy along that axis is shared once all atoms move. Inside the host's bands these are rough, since they rest mostly on the perfect crystal's force constants, and are no sharp lines. A small v is a vacancy.", "notes": ["In the search this charge was stable over less than 0.15 eV of Fermi levels in HSE06, so it may not occur in equilibrium."], "structure_in_r²SCAN": {"shape": "One B lies 0.47 Å from a 4-fold site of Si, with 3 C at 1.65 Å. One Cl lies on a 4-fold site of C, with 3 Si at 2.15 to 2.58 Å and 1 B at 2.35 Å. Those two atoms are 2.35 Å apart. Of the host's other atoms, these have drawn together: Si–Si from 3.08 to 2.50 Å, Si–Si from 3.08 to 2.53 Å and Si–Si from 3.08 to 2.52 Å.", "point_group": "C1", "atoms_Å": {"B#1": "0.000 0.000 0.000", "C#2": "1.082 1.013 -0.715", "C#3": "-0.336 -1.445 -0.717", "C#4": "-0.328 0.187 1.611", "Si#5": "-1.925 3.531 0.069", "Cl#6": "-1.927 1.101 -0.785"}, "largest_force_left_eV/Å": 0.005}, "electrons_in_r²SCAN": {"net_spin_μB": 1, "least_gap_within_one_spin_at_the_k_point_eV": 0.99, "energies_of_other_net_spins_above_it_unrelaxed_eV": {"3 μB": 1.02}}, "top_of_the_host's_phonon_bands_in_r²SCAN": "956 cm⁻¹, from the force constants of a perfect cell of 160 sites. Those lack the long-range field of the longest longitudinal optical waves, which may lie higher, or in a gap. Without that field a gap among the optical bands can also close, and a mode in it then isn't listed.", "local_modes": "In r²SCAN none was found about B#1, whose motion is shared among the host's own modes, or only weakly localised.", "light_atoms_in_r²SCAN": [{"atom": "B#1", "neighbours_Å": {"C#2": 1.645, "C#3": 1.648, "C#4": 1.654}, "principal_axes": [{"axis": "0.51 0.85 -0.11", "force_constant_eV/Å²": 22.2, "own_wavenumber_cm⁻¹": 740, "quartiles_cm⁻¹": [570, 760, 920]}, {"axis": "0.23 -0.26 -0.94", "force_constant_eV/Å²": 21.6, "own_wavenumber_cm⁻¹": 731, "quartiles_cm⁻¹": [560, 750, 890]}, {"axis": "0.83 -0.45 0.33", "force_constant_eV/Å²": 11.3, "own_wavenumber_cm⁻¹": 529, "quartiles_cm⁻¹": [440, 520, 550]}]}], "own_wavenumber_of_B#1_along_its_stiffest_axis": {"by_method_cm⁻¹": {"r²SCAN": 740, "HSE06": 758, "PBEsol": 748, "RPBE": 748}, "methods'_range_as_%_of_their_mean": 2.4}, "bonds_by_method_Å": {"mean from B#1 to C#2, C#3 and C#4": {"r²SCAN": 1.649, "HSE06": 1.648, "PBEsol": 1.641, "RPBE": 1.644}}, "host_crystal": {"primitive_cell_Å": ["3.0779 0.0000 0.0000", "-1.5390 2.6655 0.0000", "0.0000 0.0000 10.0772"], "supercell_matrices": {"96 sites": [[4, 2, 0], [-2, 2, 0], [1, 2, 1]]}}, "run_times": ["r²SCAN relaxation, force constants and local modes, in VASP, in the small cell (96 atoms): 5,444 s on 16 vCPUs (AMD EPYC).", "HSE06 relaxation and displacements, in VASP, in the small cell (96 atoms): 1,384 s on 32 vCPUs (Intel Xeon).", "PBEsol relaxation and displacements, in VASP, in the small cell (96 atoms): 559 s on 16 vCPUs (AMD EPYC).", "RPBE relaxation and displacements, in VASP, in the small cell (96 atoms): 444 s on 16 vCPUs (AMD EPYC).", "r²SCAN single point at another spin, in VASP, in the small cell (96 atoms): 125 s on 16 vCPUs (Intel Xeon)."]}